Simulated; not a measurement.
{"material": "Pnma Na₂S₅(011) on P-4m2 Si₃Ge(110) [diamond structure (100)]", "family": "junctions of semiconductors and insulators", "design": {"substrate": "Si3Ge", "film": "Na2S5", "fit": 1}, "method": "One abrupt interface between two stoichiometric slabs in vacuum, at 0 K, with the film strained to the substrate. Indices are on the axes of each space group's standard setting. Each crystal was relaxed beforehand in r²SCAN+rVV10 in VASP. The learned potential PET-MAD ranked its faces and endings, and with D3 chose the arrangement, and but for magnetic metals and some other magnets set the film's thinning and inner displacements and each slab's far face, which DFT holds as they are. r²SCAN+rVV10 in our DFT code (PAW, 480 eV, dipole correction) relaxed up to 6 Å on each side of the interface, and the same atoms of each slab alone, for up to three pairs of endings. The values are those of the pair with the highest work of separation less the cost of its two cuts, which is the potential's less what the bare slabs gain in DFT. Band edges are those of the unstrained bulk crystals in HSE06, plus any spin–orbit shift from r²SCAN in VASP, lined up by the atoms' potentials in each slab's middle, and followed to the interface along any field there.", "check_against_measurements": {"summary": "The valence offsets were compared with published measurements on 103 pairs, whatever face was measured, and the conduction offsets on 40, many of them derived from measured gaps. They were 0.91 and 0.93 eV off (root mean square). Half of the valence offsets were within 0.38 eV, but 19 missed by over 1 eV, and the worst by 3.9 eV. Sorted afterwards, those with a face that is said to be made neutral by a partly filled plane, or with a warning of a field, did no better than predicting no change, and those with a gap of over 6 eV were about 1.2 eV off. The work and the dipole are unchecked. About a fifth of the library was added after this comparison: most of its magnets, ordered alloys and semimetals, every crystal of over 24 atoms, and those with Pr, Nd or a noble gas.", "properties": {"valence offset": {"bar": "missed, with a mean error in a change of 0.92 eV, against a bar of 0.35 and 1.76 for predicting no change", "least_change_taken_as_resolved": "0.95 eV"}, "conduction offset": {"bar": "missed, with a mean error in a change of 0.70 eV, against a bar of 0.35 and 1.42 for predicting no change", "least_change_taken_as_resolved": "0.95 eV"}}}, "warnings": ["Under this face, Si₃Ge's ordered cell has planes with unlike shares of Si and Ge, where a random alloy's are alike. So its bare levels and the values belong to this ordering and ending, and needn't be the alloy's.", "Si₃Ge is a small ordered cell, which stands for a crystal whose mixed atoms are usually disordered. Its gap and band edges may differ from a random one's by a few tenths of an eV.", "Only those faces of Na₂S₅ that have small cells were tried, so it may have one of lower energy.", "Nothing tests how far the two crystals would react in time, or whether this interface could be grown. Other faces, endings or oxygen contents can give very different values."], "caution": "Some of these results are doubtful; see the notes after them.", "substrate": {"formula": "Si3Ge", "space_group": "P-4m2", "lattice_lengths_A": [3.868, 3.868, 5.496], "face": "(110)", "cells_in_the_ending": 1, "outer_planes_before_relaxing": "Si, SiGe at 1.4 Å, Si₂ at 2.7 Å (the cut goes through a plane of Si₂, and leaves it partly filled, with Si)", "on_the_relaxed_bare_face": "each element's outermost atom lies at a depth of 0.0 Å for Si and 1.1 Å for Ge", "hse06_gap_eV": 0.82, "r2scan_rvv10_gap_without_spin_orbit_coupling_eV": 0.47, "spin_orbit_coupling_included": true, "bare_ionisation_energy_eV": 4.98, "bare_electron_affinity_eV": 4.16}, "film": {"formula": "Na2S5", "space_group": "Pnma", "lattice_lengths_A": [7.573, 14.385, 5.74], "face": "(011)", "cells_in_the_ending": 1, "outer_planes_before_relaxing": "NaS₄, S₄ at 1.5 Å, Na₂S₂ at 2.5 Å, Na₄ at 2.9 Å (the cut goes through a plane of Na₂S₈, and leaves it partly filled, with NaS₄)", "on_the_relaxed_bare_face": "each element's outermost atom lies at a depth of 0.0 Å for S and 0.8 Å for Na", "note": "The lattice lengths are the unstrained crystal's, and the bare levels the strained film's.", "hse06_gap_eV": 2.78, "r2scan_rvv10_gap_without_spin_orbit_coupling_eV": 1.96, "spin_orbit_coupling_included": false, "bare_ionisation_energy_eV": 5.31, "bare_electron_affinity_eV": 2.53}, "fit": "1 cell of Na₂S₅(011) on 4 of Si₃Ge(110), with [100] along [1-1-1], in 120.3 Å² and 272 atoms; the film is strained by +2.4% and +0.1% in the plane and −0.9% along its normal", "values": {"valence_offset_eV": -1.08, "conduction_offset_eV": 0.87, "work_of_separation_J_per_m2": 1.45, "shortest_distance_across_A": 2.04, "interface_dipole_eV": -0.76, "alignment": "straddling (type I), with the lower conduction edge in Si₃Ge and the higher valence edge in Si₃Ge"}, "standard_errors": {}, "definitions": {"valence_offset_eV": "The film's valence edge less the substrate's.", "conduction_offset_eV": "The film's conduction edge less the substrate's.", "work_of_separation_J_per_m2": "The energy to part the interface into two relaxed slabs, with the film still strained.", "shortest_distance_across_A": "The shortest distance between an atom of the substrate and one of the film.", "interface_dipole_eV": "How far joining raises the film's levels against the substrate's, from where a common vacuum level puts them."}, "search": ["the learned potential PET-MAD, with D3's dispersion, relaxed 32 placings, and has a work of separation of 1.18 J/m² for this one", "Si₃Ge ends, before relaxing and in one cell of its face, in Si, SiGe at 1.4 Å, Si₂ at 2.7 Å (the cut goes through a plane of Si₂, and leaves it partly filled, with Si)", "Na₂S₅ ends, before relaxing and in one cell of its face, in NaS₄, S₄ at 1.5 Å, Na₂S₂ at 2.5 Å, Na₄ at 2.9 Å (the cut goes through a plane of Na₂S₈, and leaves it partly filled, with NaS₄)", "Si₃Ge's indices are on its ordered cell's axes, and its (110) is the (100) face of its parent diamond structure", "the far face of Si₃Ge, away from the interface, is capped with hydrogen, which the count of atoms includes"], "other_endings": [], "bonding": "shortest distance across 2.04 Å (S–Si, the film's atom first); contacts within 1.17 times their covalent radii and 0.7 Å of both atoms' shortest: S–Si 9.1 per nm² at 2.04–2.41 Å, S–Ge 0.8 per nm² at 2.37 Å, Na–Ge 0.8 per nm² at 2.71 Å", "structure": {"cell_A": [[5.47, 5.496, 0.0], [-10.941, 10.992, 0.0], [0.0, 0.0, 61.44]], "symbols": "Si Ge Si Si Si Ge Si Si Si Ge Si Si Si Ge Si Si Si Ge Si Si Si Ge Si Si Si Ge Si Si Si Ge Si Si Si Ge Si Si H H H H Si Ge Si Si Si Ge Si Si Si Ge Si Si Si Ge Si Si Si Ge Si Si Si Ge Si Si Si Ge Si Si Si Ge Si Si Si Ge Si Si H H H H Si Ge Si Si Si Ge Si Si Si Ge Si Si Si Ge Si Si Si Ge Si Si Si Ge Si Si Si Ge Si Si Si Ge Si Si Si Ge Si Si H H H H Si Ge Si Si Si Ge Si Si Si Ge Si Si Si Ge Si Si Si Ge Si Si Si Ge Si Si Si Ge Si Si Si Ge Si Si Si Ge Si Si H H H H S S Na S S S S S S S S Na Na Na Na Na Na S S S S S S S S S S Na Na S S S S S S S S S S Na Na Na Na Na Na S S S S S S S S S S Na Na S S S S S S S S S S Na Na Na Na Na Na S S S S S S S S S S Na Na S S S S S S S S S S Na Na Na Na Na Na S S S S S S S S Na S S", "substrate_atoms": 160, "positions_from_the_learned_potential_A": [[-1.43, 6.9, 7.66], [-5.54, 5.57, 9.02], [-2.69, 8.21, 9.08], [-4.12, 6.9, 10.39], [-1.34, 9.6, 10.39], [-2.74, 5.49, 11.76], [-5.46, 8.25, 11.77], [-1.37, 6.9, 13.13], [-4.1, 9.59, 13.14], [-5.47, 5.5, 14.5], [-2.74, 8.24, 14.5], [-4.1, 6.9, 15.87], [-1.37, 9.59, 15.87], [-2.74, 5.5, 17.23], [-5.47, 8.24, 17.23], [-1.37, 6.9, 18.6], [-4.1, 9.59, 18.6], [-5.47, 5.5, 19.97], [-2.74, 8.24, 19.97], [-4.1, 6.9, 21.34], [-1.37, 9.59, 21.34], [-2.74, 5.5, 22.7], [-5.47, 8.24, 22.7], [-1.37, 6.9, 24.07], [-4.1, 9.59, 24.07], [-5.47, 5.5, 25.44], [-2.74, 8.24, 25.44], [-4.13, 6.94, 26.83], [-1.39, 9.6, 26.8], [-2.8, 5.58, 28.31], [-5.46, 8.24, 28.3], [-1.32, 6.98, 29.61], [-4.06, 9.67, 29.63], [-0.36, 10.61, 31.29], [-2.22, 8.81, 30.86], [-3.08, 7.83, 32.93], [-2.29, 6.05, 6.79], [-0.57, 7.74, 6.78], [-4.7, 4.77, 8.04], [-3.51, 9.06, 8.17], [-1.43, 12.4, 7.66], [-5.54, 11.07, 9.02], [-8.16, 8.21, 9.08], [-4.12, 12.39, 10.39], [-6.82, 9.6, 10.39], [-2.74, 10.99, 11.76], [-5.46, 13.75, 11.77], [-6.84, 6.9, 13.13], [-4.1, 15.08, 13.14], [-5.47, 10.99, 14.5], [-8.21, 8.24, 14.5], [-4.1, 12.39, 15.87], [-6.84, 9.59, 15.87], [-2.74, 10.99, 17.23], [-5.47, 13.74, 17.23], [-6.84, 6.9, 18.6], [-4.1, 15.09, 18.6], [-5.47, 10.99, 19.97], [-8.21, 8.24, 19.97], [-4.1, 12.39, 21.34], [-6.84, 9.59, 21.34], [-2.74, 10.99, 22.7], [-5.47, 13.74, 22.7], [-6.84, 6.9, 24.07], [-4.1, 15.09, 24.07], [-5.47, 10.99, 25.44], [-8.21, 8.24, 25.44], [-4.07, 12.38, 26.73], [-6.86, 9.59, 26.89], [-2.75, 11.02, 28.15], [-5.46, 13.66, 28.05], [-1.36, 12.22, 29.63], [-4.24, 15.02, 29.56], [-5.1, 11.34, 31.07], [-2.8, 13.63, 30.82], [-6.91, 9.87, 31.6], [-2.29, 11.54, 6.79], [-6.04, 7.74, 6.78], [-4.7, 10.26, 8.04], [-8.98, 9.06, 8.17], [-6.9, 12.4, 7.66], [-0.07, 0.07, 9.02], [-8.16, 13.71, 9.08], [1.35, 1.4, 10.39], [-6.82, 15.09, 10.39], [-8.21, 10.99, 11.76], [0.01, 2.76, 11.77], [-6.84, 12.4, 13.13], [1.37, 4.09, 13.14], [0.0, 0.0, 14.5], [2.74, 2.75, 14.5], [1.37, 1.4, 15.87], [-6.84, 15.09, 15.87], [-8.21, 10.99, 17.23], [0.0, 2.75, 17.23], [-6.84, 12.39, 18.6], [1.37, 4.09, 18.6], [0.0, 0.0, 19.97], [2.74, 2.75, 19.97], [1.37, 1.4, 21.34], [-6.84, 15.09, 21.34], [-8.21, 10.99, 22.7], [0.0, 2.75, 22.7], [-6.84, 12.39, 24.07], [1.37, 4.09, 24.07], [0.0, 0.0, 25.44], [2.74, 2.75, 25.44], [1.37, 1.4, 26.83], [-6.84, 15.09, 26.79], [-8.27, 10.98, 28.27], [0.0, 2.73, 28.21], [-6.68, 12.31, 29.48], [1.44, 4.11, 29.51], [-5.89, 16.04, 31.03], [-7.54, 14.25, 30.49], [-8.08, 13.55, 32.55], [-7.76, 11.54, 6.79], [-6.04, 13.24, 6.78], [-10.17, 10.26, 8.04], [1.96, 3.56, 8.17], [4.04, 6.9, 7.66], [-0.07, 5.57, 9.02], [-2.69, 2.71, 9.08], [1.35, 6.9, 10.39], [-1.34, 4.1, 10.39], [2.73, 5.49, 11.76], [0.01, 8.25, 11.77], [-1.37, 1.41, 13.13], [1.37, 9.59, 13.14], [0.0, 5.5, 14.5], [-2.74, 2.75, 14.5], [1.37, 6.9, 15.87], [-1.37, 4.09, 15.87], [2.74, 5.5, 17.23], [-0.0, 8.24, 17.23], [-1.37, 1.4, 18.6], [1.37, 9.59, 18.6], [0.0, 5.5, 19.97], [-2.74, 2.75, 19.97], [1.37, 6.9, 21.34], [-1.37, 4.09, 21.34], [2.74, 5.5, 22.7], [-0.0, 8.24, 22.7], [-1.37, 1.4, 24.07], [1.37, 9.59, 24.07], [0.0, 5.5, 25.44], [-2.74, 2.75, 25.44], [1.33, 6.93, 26.75], [-1.4, 4.16, 26.88], [2.72, 5.57, 28.11], [-0.03, 8.26, 28.11], [4.11, 6.86, 29.59], [1.16, 9.64, 29.56], [0.08, 5.52, 30.96], [2.6, 8.26, 30.83], [-1.5, 4.11, 32.36], [3.18, 6.05, 6.79], [-0.57, 2.25, 6.78], [0.78, 4.77, 8.04], [-3.51, 3.56, 8.17], [-3.6, 13.12, 54.5], [1.0, 6.94, 54.66], [3.01, 3.53, 53.78], [-0.86, 7.76, 54.43], [-4.31, 15.06, 54.37], [-2.05, 12.85, 53.19], [1.21, 5.5, 53.15], [-0.78, 9.11, 52.9], [-5.59, 15.15, 52.73], [-3.74, 6.64, 52.04], [-8.65, 12.51, 52.09], [-5.59, 12.42, 51.83], [-3.61, 3.72, 52.02], [-0.55, 1.21, 51.58], [-3.25, 9.45, 51.64], [-0.97, 6.55, 51.58], [-8.45, 9.67, 51.58], [-2.85, 12.27, 51.37], [2.1, 6.33, 51.48], [-5.84, 9.78, 50.52], [-0.89, 3.84, 50.61], [-4.66, 5.88, 50.39], [-7.95, 13.51, 50.41], [-4.71, 14.8, 49.23], [-0.44, 8.12, 49.21], [-5.71, 11.32, 49.16], [-2.42, 3.63, 49.24], [1.45, 4.69, 49.12], [-6.71, 7.4, 49.09], [-2.31, 8.97, 48.92], [-0.06, 0.21, 48.94], [-3.23, 5.51, 48.9], [-7.61, 12.11, 48.92], [-8.8, 8.94, 47.73], [-0.11, 6.7, 47.73], [-2.14, 10.57, 47.64], [3.81, 5.57, 47.66], [-5.13, 8.07, 46.78], [0.83, 3.07, 46.77], [-7.12, 13.9, 46.66], [-4.96, 5.04, 46.66], [-2.0, 2.64, 46.43], [-4.73, 10.89, 46.43], [-2.35, 7.88, 46.2], [-9.96, 11.24, 46.2], [-4.34, 13.72, 46.08], [0.65, 7.7, 46.09], [-7.32, 11.22, 45.22], [-2.34, 5.21, 45.2], [-6.13, 7.35, 45.13], [1.57, 4.08, 45.13], [4.72, 5.34, 43.93], [-1.95, 9.63, 43.93], [-7.14, 12.8, 43.92], [-3.95, 5.04, 43.93], [-0.02, 6.15, 43.78], [-8.22, 8.9, 43.79], [-3.82, 10.5, 43.65], [-1.56, 1.75, 43.65], [-4.74, 6.96, 43.65], [1.92, 2.66, 43.65], [-10.3, 10.45, 42.45], [-1.62, 8.21, 42.44], [-3.64, 12.08, 42.35], [2.3, 7.08, 42.37], [-6.63, 9.57, 41.5], [-0.67, 4.58, 41.48], [2.32, 4.41, 41.38], [-6.46, 6.55, 41.37], [-3.5, 4.15, 41.15], [-6.23, 12.4, 41.14], [-3.85, 9.39, 40.92], [-0.52, 1.76, 40.92], [-5.84, 15.23, 40.8], [-0.85, 9.21, 40.81], [-8.82, 12.73, 39.93], [-3.84, 6.72, 39.92], [-7.63, 8.86, 39.84], [0.07, 5.59, 39.84], [3.13, 6.84, 38.9], [-3.27, 11.09, 38.62], [2.28, 3.34, 38.67], [-5.4, 6.6, 38.55], [-1.55, 7.67, 38.49], [-9.62, 10.38, 38.49], [-5.12, 11.93, 38.29], [2.22, 8.67, 38.51], [-6.22, 8.5, 38.32], [0.41, 4.2, 38.33], [-0.87, 0.97, 37.46], [-2.86, 9.84, 37.0], [-4.87, 13.5, 36.96], [0.78, 8.49, 37.05], [-7.77, 10.92, 36.15], [-2.01, 5.81, 35.45], [0.88, 5.94, 35.86], [-7.84, 8.18, 35.7], [-4.79, 5.59, 35.78], [-7.47, 13.61, 36.31], [-4.87, 10.95, 35.34], [-1.81, 3.23, 36.2], [3.63, 5.36, 36.02], [-2.04, 10.92, 35.43], [-0.84, 2.78, 33.85], [-4.63, 8.07, 34.21], [-9.2, 10.91, 34.62], [-1.78, 6.12, 33.43], [2.29, 3.72, 34.07], [-7.14, 8.15, 32.92], [3.78, 5.8, 33.4], [-8.41, 11.45, 32.75], [1.45, 6.94, 32.15]], "relaxed_positions_A": [[-1.43, 6.9, 7.66], [-5.54, 5.57, 9.02], [-2.69, 8.21, 9.08], [-4.12, 6.9, 10.39], [-1.34, 9.6, 10.39], [-2.74, 5.49, 11.76], [-5.46, 8.25, 11.77], [-1.37, 6.9, 13.13], [-4.1, 9.59, 13.14], [-5.47, 5.5, 14.5], [-2.74, 8.24, 14.5], [-4.1, 6.9, 15.87], [-1.37, 9.59, 15.87], [-2.74, 5.5, 17.23], [-5.47, 8.24, 17.23], [-1.37, 6.9, 18.6], [-4.1, 9.59, 18.6], [-5.47, 5.5, 19.97], [-2.74, 8.24, 19.97], [-4.1, 6.9, 21.34], [-1.37, 9.59, 21.34], [-2.74, 5.5, 22.7], [-5.47, 8.24, 22.7], [-1.37, 6.9, 24.07], [-4.1, 9.59, 24.07], [-5.47, 5.5, 25.44], [-2.74, 8.24, 25.44], [-4.11, 6.92, 26.83], [-1.41, 9.63, 26.8], [-2.69, 5.47, 28.13], [-5.51, 8.32, 28.17], [-1.41, 6.95, 29.52], [-4.25, 9.69, 29.66], [0.49, 11.51, 30.88], [-3.23, 7.84, 30.71], [-3.84, 6.98, 32.8], [-2.29, 6.05, 6.79], [-0.57, 7.74, 6.78], [-4.7, 4.77, 8.04], [-3.51, 9.06, 8.17], [-1.43, 12.4, 7.66], [-5.54, 11.07, 9.02], [-8.16, 8.21, 9.08], [-4.12, 12.39, 10.39], [-6.82, 9.6, 10.39], [-2.74, 10.99, 11.76], [-5.46, 13.75, 11.77], [-6.84, 6.9, 13.13], [-4.1, 15.08, 13.14], [-5.47, 10.99, 14.5], [-8.21, 8.24, 14.5], [-4.1, 12.39, 15.87], [-6.84, 9.59, 15.87], [-2.74, 10.99, 17.23], [-5.47, 13.74, 17.23], [-6.84, 6.9, 18.6], [-4.1, 15.09, 18.6], [-5.47, 10.99, 19.97], [-8.21, 8.24, 19.97], [-4.1, 12.39, 21.34], [-6.84, 9.59, 21.34], [-2.74, 10.99, 22.7], [-5.47, 13.74, 22.7], [-6.84, 6.9, 24.07], [-4.1, 15.09, 24.07], [-5.47, 10.99, 25.44], [-8.21, 8.24, 25.44], [-4.08, 12.36, 26.82], [-6.9, 9.64, 26.83], [-2.73, 10.97, 28.27], [-5.53, 13.65, 28.13], [-1.33, 12.44, 29.57], [-4.37, 15.06, 29.57], [-5.09, 11.39, 31.24], [-2.79, 13.82, 30.77], [-7.01, 9.99, 31.78], [-2.29, 11.54, 6.79], [-6.04, 7.74, 6.78], [-4.7, 10.26, 8.04], [-8.98, 9.06, 8.17], [-6.9, 12.4, 7.66], [-0.07, 0.07, 9.02], [-8.16, 13.71, 9.08], [1.35, 1.4, 10.39], [-6.82, 15.09, 10.39], [-8.21, 10.99, 11.76], [0.01, 2.76, 11.77], [-6.84, 12.4, 13.13], [1.37, 4.09, 13.14], [0.0, 0.0, 14.5], [2.74, 2.75, 14.5], [1.37, 1.4, 15.87], [-6.84, 15.09, 15.87], [-8.21, 10.99, 17.23], [0.0, 2.75, 17.23], [-6.84, 12.39, 18.6], [1.37, 4.09, 18.6], [0.0, 0.0, 19.97], [2.74, 2.75, 19.97], [1.37, 1.4, 21.34], [-6.84, 15.09, 21.34], [-8.21, 10.99, 22.7], [0.0, 2.75, 22.7], [-6.84, 12.39, 24.07], [1.37, 4.09, 24.07], [0.0, 0.0, 25.44], [2.74, 2.75, 25.44], [1.38, 1.39, 26.84], [-6.85, 15.08, 26.79], [-8.28, 10.97, 28.32], [-0.02, 2.68, 28.22], [-6.8, 12.35, 29.67], [1.43, 4.12, 29.41], [-5.99, 15.96, 31.08], [-7.81, 14.23, 30.73], [-8.92, 13.68, 32.76], [-7.76, 11.54, 6.79], [-6.04, 13.24, 6.78], [-10.17, 10.26, 8.04], [1.96, 3.56, 8.17], [4.04, 6.9, 7.66], [-0.07, 5.57, 9.02], [-2.69, 2.71, 9.08], [1.35, 6.9, 10.39], [-1.34, 4.1, 10.39], [2.73, 5.49, 11.76], [0.01, 8.25, 11.77], [-1.37, 1.41, 13.13], [1.37, 9.59, 13.14], [0.0, 5.5, 14.5], [-2.74, 2.75, 14.5], [1.37, 6.9, 15.87], [-1.37, 4.09, 15.87], [2.74, 5.5, 17.23], [0.0, 8.24, 17.23], [-1.37, 1.4, 18.6], [1.37, 9.59, 18.6], [0.0, 5.5, 19.97], [-2.74, 2.75, 19.97], [1.37, 6.9, 21.34], [-1.37, 4.09, 21.34], [2.74, 5.5, 22.7], [0.0, 8.24, 22.7], [-1.37, 1.4, 24.07], [1.37, 9.59, 24.07], [0.0, 5.5, 25.44], [-2.74, 2.75, 25.44], [1.31, 6.96, 26.79], [-1.34, 4.05, 26.8], [2.72, 5.58, 28.07], [-0.05, 8.34, 28.18], [4.11, 6.76, 29.61], [1.34, 9.69, 29.55], [0.12, 5.6, 30.74], [2.64, 8.21, 30.8], [-1.31, 4.13, 32.04], [3.18, 6.05, 6.79], [-0.57, 2.25, 6.78], [0.78, 4.77, 8.04], [-3.51, 3.56, 8.17], [-3.25, 13.21, 54.57], [1.36, 7.03, 54.72], [3.37, 3.63, 53.85], [-0.5, 7.85, 54.49], [-3.96, 15.15, 54.44], [-1.69, 12.94, 53.25], [1.57, 5.59, 53.21], [-0.43, 9.2, 52.96], [-5.24, 15.24, 52.8], [-3.38, 6.74, 52.11], [-8.29, 12.6, 52.16], [-5.23, 12.52, 51.89], [-3.25, 3.81, 52.09], [-0.19, 1.3, 51.64], [-2.89, 9.54, 51.71], [-0.62, 6.65, 51.65], [-8.09, 9.77, 51.64], [-2.49, 12.36, 51.44], [2.45, 6.42, 51.55], [-5.49, 9.87, 50.59], [-0.53, 3.93, 50.68], [-4.3, 5.97, 50.46], [-7.6, 13.6, 50.48], [-4.35, 14.9, 49.29], [-0.09, 8.21, 49.28], [-5.36, 11.41, 49.23], [-2.06, 3.72, 49.3], [1.81, 4.78, 49.19], [-6.36, 7.5, 49.16], [-1.96, 9.07, 48.99], [0.3, 0.31, 49.01], [-2.88, 5.6, 48.97], [-7.26, 12.21, 48.99], [-8.44, 9.03, 47.8], [0.24, 6.79, 47.79], [-1.78, 10.67, 47.7], [4.16, 5.66, 47.72], [-4.77, 8.16, 46.85], [1.19, 3.16, 46.83], [-6.76, 13.99, 46.73], [-4.61, 5.13, 46.72], [-1.64, 2.74, 46.5], [-4.37, 10.99, 46.49], [-1.99, 7.98, 46.26], [-9.61, 11.33, 46.27], [-3.98, 13.82, 46.15], [1.0, 7.8, 46.16], [-6.96, 11.31, 45.28], [-1.98, 5.3, 45.27], [-5.77, 7.45, 45.19], [1.92, 4.17, 45.19], [5.07, 5.43, 44.0], [-1.59, 9.72, 43.99], [-6.79, 12.9, 43.99], [-3.59, 5.14, 43.99], [0.34, 6.24, 43.85], [-7.86, 8.99, 43.85], [-3.47, 10.59, 43.72], [-1.2, 1.85, 43.71], [-4.38, 7.06, 43.72], [2.27, 2.75, 43.72], [-9.95, 10.54, 42.51], [-1.26, 8.3, 42.51], [-3.28, 12.18, 42.42], [2.66, 7.17, 42.44], [-6.28, 9.67, 41.56], [-0.32, 4.67, 41.55], [2.67, 4.51, 41.44], [-6.11, 6.64, 41.44], [-3.14, 4.25, 41.21], [-5.88, 12.5, 41.21], [-3.5, 9.49, 40.98], [-0.17, 1.85, 40.99], [-5.48, 15.32, 40.86], [-0.5, 9.3, 40.88], [-8.47, 12.82, 40.0], [-3.48, 6.81, 39.98], [-7.28, 8.96, 39.91], [0.42, 5.68, 39.91], [3.5, 7.11, 38.91], [-3.02, 11.07, 38.62], [2.63, 3.44, 38.72], [-5.11, 6.66, 38.7], [-1.28, 7.78, 38.55], [-9.26, 10.54, 38.53], [-4.81, 12.07, 38.41], [2.49, 8.8, 38.33], [-5.89, 8.56, 38.41], [0.74, 4.26, 38.43], [-0.52, 1.25, 37.46], [-2.86, 9.75, 37.02], [-4.47, 13.69, 37.19], [0.99, 8.3, 36.99], [-7.33, 10.86, 36.0], [-1.88, 5.41, 35.49], [0.99, 5.65, 35.88], [-7.49, 8.02, 35.8], [-4.73, 5.43, 35.98], [-7.0, 13.58, 36.37], [-4.66, 10.65, 34.59], [-1.91, 2.75, 35.57], [3.97, 5.53, 36.12], [-1.98, 10.72, 35.43], [-0.22, 2.56, 32.99], [-4.57, 7.81, 34.51], [-9.02, 10.87, 34.82], [-1.87, 5.86, 33.48], [2.44, 3.68, 34.5], [-7.75, 8.28, 32.89], [3.82, 5.7, 33.44], [-8.53, 11.49, 32.91], [1.44, 6.97, 32.16]], "largest_force_eV_per_A": 0.032}, "notes_on_the_results": {"warnings": ["Alone, the slab of Si₃Ge has states deep in its gap, as a face that isn't fully reconstructed does. Its bare levels, the dipole and the work may therefore be far from a real surface's, and so may the line-up where the crystals hardly bond.", "Na₂S₅'s bare levels, and so the dipole, are those of its partly filled plane, and may be far from a real surface's. So may the line-up, where the crystals hardly bond.", "The joined cell has rearranged, moving an atom of Si in Si₃Ge by 3.6 Å and an atom of S in Na₂S₅ by 2.7 Å, and another search could end elsewhere.", "The crystals have begun to react or mix, and the values include that. These atoms have lost at least half of their shortest bonds to their own crystal, and are bonded to the other: 1 Si of Si₃Ge (from Ge to S) and 7 S of Na₂S₅ (from S to Si).", "Alone, the slab of Si₃Ge has rearranged, moving an atom of Si by 2.2 Å. Its bare levels are that slab's, and the work is measured against it."]}, "run_times": ["structure search with the learned potential PET-MAD and D3 (272 atoms): 912 s on 16 vCPUs (AMD EPYC).", "r²SCAN+rVV10 potentials and edges of a bulk crystal in our DFT code, 2 runs (4 to 28 atoms): 4 to 12 s each on 16 vCPUs (AMD EPYC).", "HSE06 band edges of a bulk crystal in our DFT code (4 atoms): 7 s on 16 vCPUs (AMD EPYC).", "HSE06 band edges of a bulk crystal in our DFT code (28 atoms): 9 s on 60 vCPUs (AMD EPYC).", "r²SCAN+rVV10 relaxation of a slab in our DFT code, 3 runs (112 to 272 atoms): 95 to 2,616 s each on 16 vCPUs (AMD EPYC, Intel Xeon).", "r²SCAN+rVV10 single point of a slab in our DFT code (272 atoms): 282 s on 60 vCPUs (Intel Xeon).", "r²SCAN+rVV10 single point of a slab in our DFT code, 2 runs (112 to 160 atoms): 112 to 153 s each on 16 vCPUs (AMD EPYC, Intel Xeon)."]}